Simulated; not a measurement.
{"film": "amorphous InGaZnO₄ (cooled at 270 K/ps)", "defect": "one added F", "series": "Added F atoms in amorphous InGaZnO₄ (cooled at 270 K/ps), from site to site", "method": "Plane-wave PAW DFT in our DFT code, at the one k-point (¼, ¼, ¼) and at the film's own fixed lattice. r²SCAN found the structures, with the middle of a smooth cutoff at 330 eV in the searches and then at 540 eV. HSE06, DD-PBE0 and HISS are single points at those structures, at 510 eV. DD-PBE0 has 1/ε∞ = 0.279 of exact exchange, by the film's calculated ε∞, and HISS is a double range-separated hybrid. An even number of electrons was relaxed without spin, and then tested for a lower magnetic state in r²SCAN, but not in the hybrids. \"HSE06, relaxed\" is no single point, but has each structure converged again in HSE06. At each charge DFT relaxed starting structures about the site. Where a first round of those gave a form of the wanted sort, with an even number of electrons, a learned potential proposed more. The lowest form of that sort was taken, which needn't be the lowest in the cell. Where hops were searched, it then settled, step by step, into any lower minimum that it reaches with its charge kept, either over less than 0.2 eV or, if that minimum is no hop away, by a way no higher than its lowest hop. The film wasn't annealed about it. Only the ion F⁻ was searched, between the film's atoms or in the place of an O that it pushes out. The first starts lay within about 3.5 Å of the chosen O, and were followed wherever they relaxed to. A hop moves the defect by over 1.5 Å, or changes which anions are bonded to each other. It keeps its charge all the way, and in r²SCAN has a barrier back of at least 0.15 eV. Ways on which the charge leaves for a band weren't aimed at, and don't count. A move of under 2.5 Å counts only if the ion both loses a metal and gains one. Changing places with an O was hardly searched. A hop may only cross the void that it's in, and leaving that can take several times as much, so the lowest doesn't show how mobile it is. A hop's barrier is r²SCAN's highest saddle over the start, with no zero-point energy or correction for images. Where it has several, those within 0.1 eV of that one were tested too, and some lower ones, as where its prefactor is large. Its rate adds the waiting time over any of them that lengthens the wait by a quarter or more in some method. An untested one may still be the slowest. A rate is along that one way, and counts no time in any minimum but the start. A hop's end may fall further. A single hop may be undone, so these aren't the activation energies of diffusion. Climbing-image nudged elastic bands (NEBs) ran towards the likeliest neighbouring minima. A saddle was sought at each hump, and any that converged was relaxed down both sides, until saddles, or NEBs with no hump, joined the two ends, or a few rounds had run. The lowest hops found are given, with each sort of end in turn. Rates are from harmonic transition-state theory with quantum modes and no thermal expansion, times Skodje and Truhlar's tunnelling factor for a parabolic barrier. A prefactor is one saddle's rate divided by exp(−barrier/kT), so it includes the zero-point energy, which the barrier leaves out. Every method's rate has r²SCAN's prefactor, in which any other mode within 15 cm⁻¹ of zero counts as 15. The modes are the whole cell's, at the lower cutoff. Structures and charges are r²SCAN's. A way that was still unjoined after a few rounds of NEBs was dropped, unless those put it under every joined hop, in which case more were run. In, Ga and Zn count as bonded to O, F or N within 2.65, 2.35 and 2.5 Å, and to Cl within 0.35 more. Two anions are bonded within 2.1 Å, or 2.3 with Cl. A metal's count of O leaves out an added O₂. Its bond to O is broken or made if it passes that length by 0.15 Å on both sides.", "film's_making": "The film is modelled by 8 cubic, periodic and stoichiometric cells of 168 atoms, with no surface and no hydrogen of their own. A learned potential cooled each from a melt, at 270 K/ps from 1,900 to 700 K, at no pressure. r²SCAN relaxed the cells to zero pressure, though a cube keeps a shear stress of about 1 GPa, and aged them: it put a vacancy (neutral, and +2) or a proton at each O, or a hydride beside each metal atom, relaxed, undid that and relaxed again, and kept any form that was over 0.04 eV lower with no O–O or metal–metal bond. A wider search can still find lower ones. A sputtered or ALD film isn't made so, and its structure may differ.", "known_errors": "At 14 sites of seven such defects in two compositions, r²SCAN's search was repeated with about twice the starts and paths. Two, of F and Cl in an O's place, found lower starts and hadn't ended. Of the others' 14 lowest barriers, eight stayed within 0.05 eV, and six fell, by 3 to 23%, so a lower hop is often missed. Converged again in cells four times as large, in r²SCAN at the lower cutoff, 13 barriers moved by 0.06 eV (root mean square; 4% of their mean), and one of them by about 20%. Another, which moves 26 atoms, didn't converge there. At the same structures, 94 r²SCAN barriers, none of them O₂'s, differed in VASP by 0.05 eV (root mean square; 4% of their mean), and the oxide ion's by 9%. Against the RPA at the same structures, 131 barriers of F, Cl, N₂ and the oxide ion differed by 8% in r²SCAN, 4% in HSE06, 5% in DD-PBE0 and 14% in HISS (root mean squares, over their mean of 1.3 eV). These defects' prefactors weren't tested, and nor was the harmonic approximation.", "lab_check": "We know of no measured barrier or rate that is surely this defect's, so these values are unchecked.", "cell": {"atoms": "In24 Ga24 Zn24 O96", "side_Å": 12.96, "film's_density_g/cm³": 5.75}, "site": "cell 8, site 107, an O that was chosen at random, apart from its cell's others", "charges": [{"charge": "−1", "start": {"it_is": "a fluoride ion", "its_anions": [{"atom": "F", "its_metals_(and_how_many_O_each_has)": "Ga at 2.06 Å (4 O), In at 2.21 Å (5 O)", "Bader_charge_e": -0.81}]}, "search": "21 relaxations at neighbouring places, 34 NEBs and 29 saddles, some of which may be the same", "hops": [{"hop": "F moves to another place", "its_move_Å": 3.91, "its_metals": {"kept": "none", "lost": "InGa", "gained": "InZn2"}, "saddles_on_the_way": 2, "film's_change": {"furthest_move": "F by 3.91 Å", "move_over_0.5_Å": "1 F, 2 O and 1 Zn", "bonds_broken": "2 In–O and 2 Zn–O", "bonds_made": "2 In–O"}, "saddle": {"its_unstable_mode_moves_most": "F", "its_anions": [{"atom": "F", "its_metals_(and_how_many_O_each_has)": "Ga at 2.02 Å (4 O), In at 2.22 Å (5 O)", "Bader_charge_e": -0.79}], "atoms_within_3.5_Å_of_the_moving_F_xyz": "F 0.00 0.00 0.00; Ga 1.15 -0.36 -1.62; In -0.62 2.10 -0.36; O 0.34 1.25 -2.06; O -1.08 -1.84 1.59; O -0.92 1.33 2.13; Zn -2.26 -1.48 0.17; O 1.16 -2.18 -1.15; O 2.57 1.14 1.41; O -2.33 -1.70 -1.68; O 3.03 0.12 -1.59; O 0.63 3.30 0.80", "imaginary_wavenumber_cm⁻¹": 84}, "end": {"it_is": "a fluoride ion", "its_anions": [{"atom": "F", "its_metals_(and_how_many_O_each_has)": "Zn at 2.08 Å (3 O), In at 2.14 Å (5 O), Zn at 2.40 Å (4 O)", "Bader_charge_e": -0.79}]}, "end_over_the_start_eV": {"r²SCAN": 0.01, "HSE06": -0.1, "DD-PBE0": -0.13, "HISS": -0.27}, "barrier_eV": {"r²SCAN": 0.77, "HSE06": 0.66, "DD-PBE0": 0.64, "HISS": 0.5, "HSE06, relaxed": 0.67}, "barrier's_range_across_methods": {"eV": 0.26, "percent_of_their_mean": 40}, "zero-point_change_eV": 0.05, "rates": {"100 °C": {"prefactor_THz": 0.93, "log10_of_the_rate_per_second": {"r²SCAN": 1.6, "HSE06": 3.0, "DD-PBE0": 3.3, "HISS": 5.1, "HSE06, relaxed": 3.0}, "range_in_decades": 3.5}, "250 °C": {"prefactor_THz": 1.3, "log10_of_the_rate_per_second": {"r²SCAN": 4.7, "HSE06": 5.7, "DD-PBE0": 5.9, "HISS": 7.2, "HSE06, relaxed": 5.7}, "range_in_decades": 2.5}, "400 °C": {"prefactor_THz": 1.4, "log10_of_the_rate_per_second": {"r²SCAN": 6.4, "HSE06": 7.2, "DD-PBE0": 7.4, "HISS": 8.4, "HSE06, relaxed": 7.2}, "range_in_decades": 2.0}}, "notes": ["At the end, relaxing in HSE06 led to another structure, with a move of 0.6 Å, so that has no value."]}, {"hop": "F moves to another place", "its_move_Å": 4.4, "its_metals": {"kept": "none", "lost": "InGa", "gained": "In2"}, "saddles_on_the_way": 2, "film's_change": {"furthest_move": "F by 4.40 Å", "move_over_0.5_Å": "1 F and 3 O", "bonds_broken": "3 In–O and 1 Zn–O", "bonds_made": "3 In–O"}, "saddle": {"its_unstable_mode_moves_most": "F", "its_anions": [{"atom": "F", "its_metals_(and_how_many_O_each_has)": "Ga at 1.90 Å (4 O), In at 2.17 Å (5 O)", "Bader_charge_e": -0.79}], "atoms_within_3.5_Å_of_the_moving_F_xyz": "F 0.00 0.00 0.00; Ga 1.81 -0.50 -0.26; In -0.44 -0.86 1.94; O 1.41 0.43 -1.86; O -1.90 0.45 1.51; O 1.41 -1.62 1.36; Zn -2.68 0.91 -0.15; O 1.27 0.74 2.83; O 2.27 -2.09 -1.18; O 3.27 0.47 0.43; O -1.59 -2.55 1.45; O -2.61 0.87 -2.03; Ga 1.36 2.19 -2.25", "imaginary_wavenumber_cm⁻¹": 107}, "end": {"it_is": "a fluoride ion", "its_anions": [{"atom": "F", "its_metals_(and_how_many_O_each_has)": "In at 2.14 Å (4 O), In at 2.21 Å (4 O)", "Bader_charge_e": -0.8}]}, "end_over_the_start_eV": {"r²SCAN": 0.55, "HSE06": 0.44, "DD-PBE0": 0.39, "HISS": 0.18, "HSE06, relaxed": 0.41}, "barrier_eV": {"r²SCAN": 1.76, "HSE06": 1.63, "DD-PBE0": 1.58, "HISS": 1.4, "HSE06, relaxed": 1.63}, "barrier's_range_across_methods": {"eV": 0.36, "percent_of_their_mean": 23}, "zero-point_change_eV": 0.09, "rates": {"100 °C": {"prefactor_THz": 0.17, "log10_of_the_rate_per_second": {"r²SCAN": -12.6, "HSE06": -10.8, "DD-PBE0": -10.1, "HISS": -7.7, "HSE06, relaxed": -10.7}, "range_in_decades": 4.9}, "250 °C": {"prefactor_THz": 0.27, "log10_of_the_rate_per_second": {"r²SCAN": -5.6, "HSE06": -4.3, "DD-PBE0": -3.8, "HISS": -2.1, "HSE06, relaxed": -4.2}, "range_in_decades": 3.5}, "400 °C": {"prefactor_THz": 0.33, "log10_of_the_rate_per_second": {"r²SCAN": -1.7, "HSE06": -0.7, "DD-PBE0": -0.3, "HISS": 1.0, "HSE06, relaxed": -0.6}, "range_in_decades": 2.7}}}], "barriers_of_the_other_hops_that_were_found,_in_r²SCAN_at_the_lower_cutoff_eV": [1.83, 2.3]}], "note_on_the_runs": "A run of rough relaxations has up to four, with the time of all and the steps of the longest.", "run_times": ["rough r²SCAN relaxations of a search, in our DFT code, 6 runs (169 atoms): 225 to 1,127 s each on 4 vCPUs (AMD EPYC, Intel Xeon).", "rough r²SCAN bands, with their saddles and descents, in our DFT code, 34 runs (169 atoms): 589 to 13,284 s each on 4 vCPUs (AMD EPYC, Intel Xeon).", "r²SCAN saddle search and single point, in our DFT code, 2 runs (169 atoms): 583 to 587 s each on 8 vCPUs (Intel Xeon).", "single points in HSE06, DD-PBE0, HISS, with the search for lower states, in our DFT code, 4 runs (169 atoms): 43 to 54 s each on one H100.", "HSE06 saddle search and single point, in our DFT code, 2 runs (169 atoms): 32 to 33 s each on one H100.", "r²SCAN relaxation and single point, in our DFT code, 2 runs (169 atoms): 221 to 479 s each on 8 vCPUs (AMD EPYC, Intel Xeon).", "HSE06 relaxation and single point, in our DFT code, 2 runs (169 atoms): 24 to 26 s each on one H100.", "the whole cell's rough r²SCAN force constants, by finite differences, in our DFT code, 3 runs (169 atoms): 206 to 240 s each on one H100."]}